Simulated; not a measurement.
{"material": "amorphous Ge₃₈As₁₅S₄₇", "family": "chalcogenide glasses", "design": {"Ge": 38, "As": 15, "Sb": 0, "Si": 0, "Ga": 0, "chalcogens": {"S": 100}}, "nominal_atomic_percent": {"Ge": 38, "As": 15, "S": 47.0}, "method": "One small cell of this glass, which a learned potential quenched from the melt. r²SCAN-D3 in the DFT code relaxed the atoms without spin, in a cell whose volume the potential had set, and HSE06 was run on the result. A gap lies between a cell's highest filled and lowest empty levels at Γ. The gap without tail states leaves about four orbitals per hundred atoms out of each band. The formation energy is from the elements' crystals, with no correction. The quench is many orders of magnitude faster than any real melt's, and the glass has no hydrogen or pores, so a deposited film may be denser or lighter. This composition may crystallise or unmix when it is really melted. In tests r²SCAN-D3 lowered the potential's resting cells by 20 to 75 meV/atom, so the potential's structures are approximate.", "check_against_measurements": "None of these values has been checked against measurements.", "atoms_in_the_cell": {"As": 12, "Ge": 31, "S": 38}, "shows_crystalline_order": false, "formation_energy_ev_per_atom": -0.146, "r2scan_gap_ev": 0.664, "r2scan_gap_without_tail_states_ev": 1.704, "hse06_gap_ev": 0.955, "hse06_gap_without_tail_states_ev": 2.167, "relaxation": {"converged": true, "steps": 9, "energy_change_ev": -1.718, "largest_force_left_ev_per_angstrom": 0.04}, "structure_from_the_learned_potential": {"cubic_cell_side_angstrom": 12.739, "positions_angstrom": {"As": [[9.889, 0.996, 1.146], [1.152, 7.15, 3.608], [1.439, 3.13, 7.516], [12.691, 6.647, 5.707], [11.89, 12.632, 2.415], [8.791, 7.645, 10.718], [6.561, 6.249, 8.561], [10.266, 11.474, 3.879], [0.39, 9.469, 3.301], [11.667, 9.958, 5.162], [7.707, 8.602, 8.65], [9.652, 11.912, 12.231]], "Ge": [[5.393, 3.411, 2.475], [7.544, 0.413, 7.844], [2.94, 10.528, 6.09], [11.46, 2.677, 12.672], [2.035, 6.633, 12.138], [3.98, 6.317, 8.528], [10.338, 3.272, 7.264], [3.273, 1.206, 7.05], [11.006, 8.944, 2.025], [3.132, 0.632, 3.248], [6.128, 2.48, 11.697], [11.637, 10.935, 0.61], [0.214, 11.645, 7.958], [4.268, 11.577, 11.635], [2.764, 8.529, 9.314], [4.658, 7.917, 12.643], [9.77, 0.256, 5.75], [12.141, 3.996, 8.94], [1.722, 4.905, 5.879], [6.653, 3.795, 7.282], [8.326, 8.184, 5.288], [10.778, 5.667, 4.589], [5.586, 9.341, 5.397], [1.339, 1.344, 10.483], [12.535, 5.934, 1.941], [6.335, 12.673, 1.188], [0.803, 10.781, 11.684], [2.749, 3.846, 3.857], [3.221, 3.948, 9.011], [8.198, 2.857, 0.449], [7.426, 8.923, 12.351]], "S": [[3.706, 9.53, 4.222], [4.599, 11.163, 1.143], [4.577, 2.411, 4.406], [1.347, 0.255, 12.391], [2.613, 8.377, 0.726], [6.421, 7.695, 1.216], [4.082, 5.196, 2.579], [8.233, 10.697, 0.829], [6.359, 0.127, 11.483], [4.663, 2.089, 0.828], [12.033, 10.954, 9.964], [9.464, 7.244, 3.565], [11.395, 4.293, 2.945], [8.442, 2.678, 8.507], [6.311, 7.227, 5.532], [7.567, 3.835, 2.426], [11.421, 7.266, 0.562], [9.666, 12.063, 7.754], [3.564, 6.132, 6.292], [7.501, 10.176, 4.64], [9.757, 4.154, 12.214], [2.516, 3.163, 10.995], [2.303, 12.672, 8.958], [11.329, 1.835, 5.778], [5.495, 9.364, 11.076], [11.901, 1.936, 10.109], [7.324, 5.885, 10.645], [9.431, 8.225, 7.238], [1.459, 9.386, 7.38], [2.013, 12.511, 5.432], [1.558, 2.269, 2.8], [7.681, 0.983, 5.548], [1.003, 7.278, 10.279], [4.895, 10.454, 7.216], [5.107, 2.687, 8.746], [1.097, 4.902, 0.471], [4.13, 5.944, 11.731], [9.278, 4.809, 5.967]]}}, "structure_relaxed_by_dft": {"cubic_cell_side_angstrom": 12.739, "positions_angstrom": {"As": [[9.917, 0.949, 0.823], [1.187, 7.271, 3.624], [1.495, 3.146, 7.44], [0.041, 6.705, 5.71], [11.567, 0.04, 2.403], [8.818, 7.369, 10.56], [6.488, 6.184, 8.472], [10.286, 11.254, 3.937], [0.295, 9.535, 3.387], [11.807, 10.106, 5.373], [7.667, 8.41, 8.575], [9.638, 11.86, 11.946]], "Ge": [[5.428, 3.409, 2.551], [7.367, 0.46, 7.784], [2.981, 10.523, 6.196], [11.552, 2.7, 12.565], [2.033, 6.653, 12.097], [3.893, 6.502, 8.523], [10.397, 3.171, 7.27], [3.223, 1.153, 7.155], [11.06, 9.261, 1.933], [3.164, 0.651, 3.335], [5.898, 2.423, 11.787], [11.672, 11.154, 0.495], [0.033, 11.713, 8.146], [4.066, 11.526, 11.786], [2.74, 8.685, 9.479], [4.755, 7.818, 12.606], [9.536, 0.102, 5.7], [12.241, 3.957, 8.92], [1.78, 4.956, 5.844], [6.72, 3.846, 7.087], [8.391, 8.237, 5.294], [10.836, 5.671, 4.64], [5.615, 9.374, 5.399], [1.446, 1.422, 10.578], [12.528, 6.111, 1.915], [6.364, 12.514, 1.141], [0.968, 10.752, 11.758], [2.75, 3.825, 3.894], [3.288, 4.09, 8.891], [8.108, 2.751, 0.488], [7.52, 8.815, 12.163]], "S": [[3.691, 9.56, 4.302], [4.537, 11.117, 1.239], [4.552, 2.497, 4.526], [1.513, 0.348, 12.46], [2.76, 8.33, 0.706], [6.573, 7.627, 1.103], [4.079, 5.174, 2.65], [8.286, 10.561, 0.608], [6.228, 0.094, 11.476], [4.647, 1.98, 1.065], [12.082, 10.789, 10.087], [9.553, 7.308, 3.656], [11.392, 4.431, 2.872], [8.455, 2.772, 8.446], [6.378, 7.27, 5.619], [7.572, 3.835, 2.464], [11.365, 7.484, 0.597], [9.314, 11.873, 7.681], [3.642, 6.12, 6.249], [7.506, 10.16, 4.508], [9.687, 4.033, 12.243], [2.68, 3.23, 10.918], [2.267, 12.732, 9.047], [11.185, 1.603, 5.846], [5.563, 9.245, 11.041], [12.008, 1.845, 10.068], [7.202, 5.798, 10.62], [9.483, 8.187, 7.223], [1.504, 9.488, 7.512], [2.016, 12.452, 5.574], [1.479, 2.245, 3.038], [7.517, 0.97, 5.459], [0.953, 7.327, 10.298], [4.972, 10.494, 7.253], [5.231, 2.923, 8.659], [1.04, 4.985, 0.441], [4.127, 5.928, 11.622], [9.361, 4.688, 5.92]]}}, "run_times": ["a learned potential's quench at 0.5 K/ps in LAMMPS, 4 melts to a run, 4 runs (400 atoms): 5,327 to 8,624 s each on 4 vCPUs (AMD EPYC, Intel Xeon).", "a learned potential's quench of 6 small cells in LAMMPS (79 atoms): 218 s on 4 vCPUs (AMD EPYC).", "r²SCAN-D3 relaxation, 6 runs (79 to 81 atoms): 66 to 331 s each on 16 vCPUs (AMD EPYC, Intel Xeon).", "r²SCAN-D3 single point, 6 runs (79 to 81 atoms): 7 to 19 s each on 16 vCPUs (AMD EPYC, Intel Xeon).", "HSE06 single point, 6 runs (79 to 81 atoms): 19 to 56 s each on 16 vCPUs (AMD EPYC, Intel Xeon)."]}